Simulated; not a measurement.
{"material": "amorphous Si₃₈Sc₂₇Ta₂₇Al₈ oxynitride with 23% N", "family": "silicate, aluminate and oxynitride glasses", "design": {"Al": 8, "Mg": 0, "Sr": 0, "La": 0, "Y": 0, "Sc": 27, "Ta": 27, "Ti": 0, "nitrogen": 23}, "nominal_atomic_percent": {"Si": 13.78, "Sc": 9.79, "Ta": 9.79, "Al": 2.9, "O": 49.08, "N": 14.66}, "method": "One small cell of this glass, which a learned potential quenched from the melt. r²SCAN in the DFT code relaxed the atoms without spin, in a cell whose volume the potential had set, and HSE06 was run on the result. A gap lies between a cell's highest filled and lowest empty levels at Γ, so tail and defect states count. The formation energy is from the elements' crystals and O₂ and N₂ molecules, with no correction. The quench is many orders of magnitude faster than any real melt's, and the glass has no hydrogen or pores, so a deposited film may be denser or lighter. This composition may crystallise, unmix or lose nitrogen when it is really melted.", "check_against_measurements": "None of these values has been checked against measurements.", "atoms_in_the_cell": {"Al": 2, "N": 12, "O": 39, "Sc": 8, "Si": 11, "Ta": 8}, "shows_crystalline_order": false, "formation_energy_ev_per_atom": -2.64, "r2scan_gap_ev": 2.673, "hse06_gap_ev": 3.579, "relaxation": {"converged": true, "steps": 11, "energy_change_ev": -0.322, "largest_force_left_ev_per_angstrom": 0.031}, "structure_from_the_learned_potential": {"cubic_cell_side_angstrom": 10.198, "positions_angstrom": {"Al": [[6.045, 5.169, 9.927], [8.583, 2.752, 5.199]], "N": [[4.954, 6.403, 0.526], [1.82, 6.535, 3.412], [9.133, 8.82, 2.745], [0.339, 8.959, 5.579], [7.921, 7.968, 5.183], [5.41, 1.014, 9.345], [3.088, 1.869, 8.855], [6.733, 7.119, 2.923], [1.536, 1.505, 6.331], [2.368, 9.461, 3.865], [3.041, 0.446, 1.064], [9.024, 6.0, 3.14]], "O": [[1.356, 8.59, 1.428], [7.253, 1.326, 2.193], [3.728, 8.201, 1.851], [2.863, 8.278, 6.678], [0.025, 3.324, 1.234], [3.762, 9.228, 8.92], [6.945, 4.457, 1.185], [9.498, 8.285, 10.066], [9.854, 0.373, 0.889], [5.981, 7.652, 6.965], [8.112, 3.399, 3.589], [1.143, 6.232, 6.003], [4.099, 7.087, 4.613], [1.357, 1.542, 3.061], [8.415, 9.571, 7.521], [3.054, 4.311, 5.156], [9.573, 3.82, 6.162], [9.089, 7.108, 7.302], [9.641, 4.665, 9.157], [5.573, 9.638, 3.076], [7.419, 2.055, 6.238], [1.181, 9.56, 8.419], [5.287, 4.778, 3.339], [2.811, 4.556, 2.073], [6.937, 5.59, 8.453], [4.967, 2.465, 6.918], [9.421, 1.339, 4.468], [0.839, 5.958, 0.796], [0.757, 3.948, 3.951], [5.714, 10.133, 6.311], [2.067, 7.153, 9.027], [1.844, 3.857, 7.571], [6.445, 8.797, 0.037], [4.864, 2.043, 2.015], [0.409, 2.115, 8.893], [7.06, 5.263, 5.249], [5.274, 3.636, 9.41], [8.331, 2.307, 9.901], [5.577, 1.703, 4.42]], "Sc": [[2.806, 6.647, 0.753], [2.781, 2.369, 1.928], [6.179, 9.388, 8.259], [0.024, 6.551, 9.184], [9.683, 0.103, 9.045], [6.505, 2.364, 0.541], [9.354, 1.73, 2.389], [5.727, 8.432, 4.947]], "Si": [[5.941, 1.527, 5.988], [9.061, 8.553, 6.352], [4.704, 2.384, 8.512], [2.605, 9.403, 2.142], [2.409, 8.544, 8.214], [1.746, 2.242, 7.855], [3.742, 0.498, 9.731], [9.686, 3.221, 9.833], [9.932, 8.959, 1.326], [5.809, 1.063, 2.947], [8.339, 7.597, 3.494]], "Ta": [[7.318, 6.326, 6.756], [1.943, 7.865, 5.019], [0.552, 5.279, 2.571], [3.566, 5.405, 3.776], [5.652, 7.922, 1.467], [0.99, 0.577, 4.806], [7.187, 4.998, 3.084], [1.143, 4.398, 5.868]]}}, "structure_relaxed_by_dft": {"cubic_cell_side_angstrom": 10.198, "positions_angstrom": {"Al": [[6.01, 5.149, 9.942], [8.596, 2.779, 5.219]], "N": [[4.918, 6.403, 0.525], [1.842, 6.536, 3.365], [9.173, 8.93, 2.716], [0.363, 8.946, 5.6], [7.919, 8.032, 5.141], [5.386, 1.01, 9.371], [3.076, 1.843, 8.813], [6.757, 7.193, 2.862], [1.479, 1.629, 6.27], [2.35, 9.444, 3.861], [2.987, 0.476, 1.072], [9.043, 6.077, 3.122]], "O": [[1.388, 8.542, 1.396], [7.248, 1.334, 2.225], [3.747, 8.239, 1.833], [2.873, 8.27, 6.702], [0.04, 3.201, 1.219], [3.752, 9.22, 8.964], [6.972, 4.467, 1.175], [9.522, 8.203, 10.059], [9.922, 0.32, 0.803], [6.016, 7.675, 6.976], [8.089, 3.463, 3.64], [1.184, 6.185, 5.957], [4.039, 7.105, 4.629], [1.297, 1.467, 3.048], [8.415, 9.543, 7.522], [3.074, 4.242, 5.073], [9.564, 3.903, 6.146], [9.094, 7.085, 7.28], [9.561, 4.607, 9.197], [5.563, 9.705, 3.191], [7.464, 2.067, 6.298], [1.211, 9.59, 8.393], [5.327, 4.89, 3.301], [2.822, 4.476, 2.135], [6.885, 5.549, 8.444], [5.003, 2.492, 6.954], [9.389, 1.333, 4.478], [0.887, 5.871, 0.776], [0.734, 3.951, 3.934], [5.742, 10.172, 6.328], [2.049, 7.163, 9.033], [1.847, 3.878, 7.591], [6.494, 8.754, 10.185], [4.855, 2.046, 2.057], [0.368, 2.098, 8.85], [7.035, 5.35, 5.265], [5.234, 3.613, 9.462], [8.296, 2.245, 9.918], [5.63, 1.813, 4.46]], "Sc": [[2.747, 6.706, 0.785], [2.727, 2.35, 1.999], [6.171, 9.372, 8.257], [0.035, 6.461, 9.206], [9.703, 0.068, 8.997], [6.486, 2.33, 0.579], [9.374, 1.573, 2.354], [5.75, 8.458, 4.927]], "Si": [[5.98, 1.57, 6.017], [9.058, 8.539, 6.339], [4.7, 2.375, 8.527], [2.597, 9.406, 2.139], [2.42, 8.541, 8.225], [1.718, 2.266, 7.852], [3.713, 0.504, 9.749], [9.65, 3.156, 9.853], [9.962, 8.928, 1.275], [5.814, 1.112, 3.014], [8.348, 7.693, 3.45]], "Ta": [[7.321, 6.322, 6.796], [2.008, 7.865, 4.998], [0.554, 5.296, 2.608], [3.584, 5.375, 3.751], [5.643, 7.915, 1.413], [0.932, 0.573, 4.821], [7.223, 5.035, 3.067], [1.157, 4.351, 5.847]]}}, "run_times": ["a learned potential's quench at 7 K/ps in LAMMPS, 4 melts to a run, 4 runs (400 to 403 atoms): 3,195 to 3,935 s each on 4 vCPUs (AMD EPYC).", "a learned potential's quench of 6 small cells in LAMMPS (80 atoms): 188 s on 4 vCPUs (AMD EPYC).", "r²SCAN relaxation, 6 runs (77 to 80 atoms): 20 to 128 s each on 16 vCPUs (AMD EPYC, Intel Xeon).", "r²SCAN single point, 6 runs (77 to 80 atoms): 9 to 13 s each on 16 vCPUs (AMD EPYC, Intel Xeon).", "HSE06 single point, 6 runs (77 to 80 atoms): 15 to 26 s each on 16 vCPUs (AMD EPYC, Intel Xeon)."]}